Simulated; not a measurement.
{"property": "ideal shear strength", "host": "Re", "host_structure": "hcp", "load": "shear on (0 0 0 1) along [1 -1 0 0]", "series": ["Ideal strengths of hcp Re", "The ideal strength of hcp crystals in shear on (0 0 0 1) along [1 -1 0 0]"], "definition": "The crystal's (0 0 0 1) planes, whose normal is z, are sheared evenly towards [1 -1 0 0], which is x, with its atoms and the other five stresses relaxed. The ideal strength is the first peak of the true stress against the engineering strain, along a path that keeps the cell's periodicity and the symmetry that the load leaves. It is an upper bound for a crystal with no defects, and real ones usually fail far below it.", "method": "r²SCAN, PBEsol and RPBE each relaxed the crystal and followed its own path, in VASP 6.6.1 (a patched build), in a cell of 2 atoms with 13,122 k-points and Methfessel–Paxton smearing of 0.16 eV. All values are from plane waves to 600 eV and the PAW dataset Re_sv_GW (but Re_pv in PBEsol). Stresses were corrected for the basis's Pulay stress. An optimiser of ours relaxed whatever the load's symmetry leaves free, until what was left should change the stress by about 1% or 0.02 GPa, though a point, even the peak, can be some 6% high where the crystal is about to give way. The highest point was then nudged, within that symmetry, and relaxed again more tightly. A fall of under 2% or 0.12 GPa isn't counted as a peak. The peak is the highest calculated point, so its strain can be off by half a step, and its stress can be about 2% low. The runs had no spin, and at the highest stress a start from parallel moments found no lower state. There is no spin–orbit coupling, zero-point motion or temperature.", "known_errors": "On the cases calculated so far, the main method missed its check against published measurements, most of them taken from abstracts or at second hand: a crystal's lowest limit in shear differed from the stress at an indenter's first pop-in by 38% (1.9 GPa) at the median of 22 crystals, and was the higher in 12, and the order was right in 83% of the pairs whose measurements differ by over 30%. In a sample of cases, a finer k-mesh with less smearing moved most peaks by under 1%, but several metals' by up to 7%. Where a curve pauses, the mesh can also decide whether that pause counts as the first peak, and so change the value severalfold. Single points in a second code, our DFT code, on the same structures gave most peak stresses within 2%, and all over 1 GPa within 6%. A metal's first slope is less certain than its peak. ", "doubts": ["Some of these results are doubtful; see the notes after them."], "peak_stress_GPa": {"r2SCAN": 10.5, "PBEsol": 11.7, "RPBE": 10.1}, "agreement": "The methods span 1.6 GPa, or 15% of their mean size.", "strain_at_the_peak_percent": {"r2SCAN": 8.4, "PBEsol": 8.3, "RPBE": 8.3}, "how_the_path_ends": {"r2SCAN, PBEsol and RPBE": "The stress passes through a smooth peak."}, "earlier_instability": "Whether a distortion that the path forbids sets in earlier wasn't tested.", "peak_stress_over_modulus_under_this_load_r2SCAN": 0.063, "unstrained_crystal": {"space_group": "P6_3/mmc (194)", "conventional_cell_to_which_the_indices_refer": {"r2SCAN": {"a_ang": 2.756, "c_ang": 4.462, "gamma": 120.0}, "PBEsol": {"a_ang": 2.756, "c_ang": 4.453, "gamma": 120.0}, "RPBE": {"a_ang": 2.783, "c_ang": 4.499, "gamma": 120.0}}, "modulus_under_this_load_from_the_elastic_constants_r2SCAN_GPa": 165, "the_same_from_a_parabola_through_the_path's_first_three_points_r2SCAN_GPa": 166, "structure_r2SCAN": {"cell_ang": [[2.387, 1.378, 0.0], [-2.387, 1.378, 0.0], [0.0, 0.0, 4.462]], "atoms_ang": ["Re -0.796 1.378 1.115", "Re 0.796 1.378 3.346"]}}, "path_r2SCAN": {"columns": ["strain_percent", "stress_GPa", "energy_meV_per_atom", "volume_change_percent", "strain_along_z_percent", "the_Re–Re_bond_that_stretches_most_ang"], "rows": ["0.0 | 0.0 | 0.0 | 0.0 | 0.0 | 2.74", "1.4 | 2.31 | 1.5 | 0.0 | 0.0 | 2.759", "3.5 | 5.72 | 9.2 | 0.1 | 0.1 | 2.788", "5.2 | 7.98 | 20.1 | 0.2 | 0.2 | 2.873", "6.1 | 8.95 | 26.8 | 0.3 | 0.2 | 2.902", "7.0 | 9.77 | 34.4 | 0.4 | 0.2 | 2.93", "7.9 | 10.3 | 42.5 | 0.5 | 0.2 | 2.962", "8.4 | 10.5 | 47.4 | 0.5 | 0.2 | 2.981", "8.8 | 10.4 | 50.9 | 0.6 | 0.2 | 2.995", "9.2 | 10.0 | 55.1 | 0.6 | 0.1 | 3.012", "9.6 | 9.41 | 59.1 | 0.7 | 0.0 | 3.031", "10.5 | 8.54 | 66.3 | 0.8 | -0.1 | 3.066"]}, "path_PBEsol_strain_percent_and_stress_GPa": "0.0 0.0; 1.4 2.46; 3.5 6.07; 5.2 8.93; 6.1 10.2; 7.0 11.0; 8.3 11.7; 8.8 11.7; 9.2 11.5; 9.6 10.9; 10.5 9.94", "path_RPBE_strain_percent_and_stress_GPa": "0.0 0.0; 1.4 2.2; 3.5 5.44; 5.2 7.92; 6.1 8.82; 7.0 9.44; 8.3 10.1; 8.8 10.1; 9.2 9.87; 9.6 9.4; 10.5 8.63", "at_the_highest_stress_r2SCAN": {"space_group": "C2/m (12)", "stresses_xx_yy_zz_yz_xz_xy_GPa_tension_positive": [-0.01, 0.0, -0.01, 0.0, 10.5, 0.0], "bonds_in_the_cell_with_their_lengths_unstrained_and_here_ang": ["1 Re–Re: 2.74 to 2.98", "2 Re–Re: 2.74 to 2.75", "2 Re–Re: 2.76 to 2.77", "4 Re–Re: 2.76 to 2.76", "2 Re–Re: 2.74 to 2.71", "1 Re–Re: 2.74 to 2.62"], "structure": {"cell_ang": [[2.386, 1.384, 0.0], [-2.386, 1.384, 0.0], [0.374, 0.0, 4.471]], "atoms_ang": ["Re -0.750 1.384 1.077", "Re 1.124 1.384 3.395"]}}, "notes_on_the_results": {"doubts": ["In r²SCAN this structure is unstable, or nearly so, even with no load: its lowest phonon is 0.86i THz at q = (0.667, -0.333, 0.5), and its stiffness's least eigenvalue 165 GPa. So the values are those of a crystal that may distort only as far as its cell and symmetry allow.", "The real crystal is stable. "]}, "run_times": ["r²SCAN relaxation of the crystal, in VASP (2 atoms): 520 s on 16 vCPUs (Intel Xeon).", "r²SCAN relaxations along the path, in VASP, 7 runs (2 atoms): 947 to 4,024 s each on 16 vCPUs (AMD EPYC).", "r²SCAN single point at the peak, and a trial of moments, in VASP (2 atoms): 1,370 s on 16 vCPUs (AMD EPYC).", "r²SCAN phonons and stiffness of the unstrained crystal, in VASP (36 atoms): 6,871 s on 32 vCPUs (AMD EPYC).", "PBEsol relaxation of the crystal, in VASP (2 atoms): 60 s on 16 vCPUs (AMD EPYC).", "PBEsol relaxations along the path, in VASP, 3 runs (2 atoms): 1,371 to 1,774 s each on 16 vCPUs (AMD EPYC, Intel Xeon).", "RPBE relaxation of the crystal, in VASP (2 atoms): 86 s on 16 vCPUs (AMD EPYC).", "RPBE relaxations along the path, in VASP, 3 runs (2 atoms): 1,464 to 1,709 s each on 16 vCPUs (AMD EPYC, Intel Xeon)."]}